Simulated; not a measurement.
{"material": "P6₃/mmc Cr₂AlC(10-10) on R-3m SrCN₂(11-20)", "family": "metals on semiconductors and insulators", "design": {"substrate": "SrCN2", "film": "Cr2AlC", "fit": 1}, "method": "One abrupt interface between two stoichiometric slabs in vacuum, at 0 K, with the film strained to the substrate. Each crystal was relaxed beforehand in r²SCAN+rVV10 in VASP. The learned potential PET-MAD ranked its faces and endings, and with D3 chose the arrangement, and but for a ferromagnet set the film's thinning and inner displacements and each slab's far face, which DFT holds as they are. r²SCAN+rVV10 in our DFT code (PAW, 480 eV, dipole correction) relaxed up to 6 Å on each side of the interface, and the same atoms of each slab alone, for up to three pairs of endings. The values are those of the pair with the highest work of separation less what its two cuts cost in the potential. Band edges are those of the unstrained bulk crystals in HSE06, plus any spin–orbit shift from r²SCAN in VASP, lined up by the atoms' potentials in each slab's middle, and followed to the interface along any field there.", "check_against_measurements": {"summary": "The barriers were compared with published measurements on 249 pairs, whatever face was measured and with a pair's two barriers related by its measured gap, and were 0.45 eV off for electrons and 0.53 for holes (root mean square), with the largest misses on wide gaps. Their differences between two substrates under one metal beat predicting none, though for electrons only narrowly without the gaps of over 5 eV, but those between two metals on one substrate didn't: they were 0.44 eV off against 0.38, though 70% of those measured at 0.2 eV or more had the right sign. The works were compared with those of 62 pairs, mostly from liquid drops on ceramics or glass and then raised by 28% (the median by which the solid metals' calculated surface energies exceed their liquids' measured surface tensions), and were 0.76 J/m² too high on average, most of all on nitrides, SiC and diamond, and their differences were worse than predicting none (1.04 against 0.54 J/m²). The dipole is unchecked. Where two metals' barriers were calculated to differ by 0.65 eV or more, the measured difference was typically a third of that, so a ranking of metals is the calculation's, and may not hold in real contacts. The 25 electron barriers that were calculated at 0.6 eV or less, with 1.5 eV or more for holes, were 0.5 eV too low on average. About a fifth of the library was added after this comparison: most of its magnets, ordered alloys and semimetals, every crystal of over 24 atoms, and those with Pr, Nd or a noble gas. Eleven electron barriers with those metals, seven of them Cr's, were then 0.77 eV off, or 0.43 without Cr on BN, which was 2.2 eV too low. Three more were stopped unfinished.", "properties": {"electron barrier": {"bar": "missed, with an error in a change of substrate of 0.63 eV, against a bar of 0.40 and 1.31 for predicting no change", "least_change_taken_as_resolved": "0.65 eV"}, "hole barrier": {"bar": "missed, with an error in a change of substrate of 0.80 eV, against a bar of 0.40 and 1.71 for predicting no change", "least_change_taken_as_resolved": "0.8 eV"}}, "failed": {"a barrier's change between two metals on one substrate": "an error of 0.44 eV, against a bar of 0.40 and 0.38 for predicting no change", "work of separation": "an error in a change of 1.04 J/m², against a bar of 0.45 and 0.54 for predicting no change"}}, "known_limit": "Against measurements of liquid metals on crystals with a gap, this method's works of separation did worse than predicting no change. They are those of ideal, clean faces, and can be many times the measured ones, above all on diamond, SiC and nitrides. Our DFT code often warns that a k-mesh, which is shifted off Γ, lacks the crystal's symmetry. For 107 bulk crystals with that warning, the HSE06 gaps were within 0.1 eV of VASP's. Its effect on the slabs is untested.", "warnings": ["Nothing tests whether the two crystals would react, or whether this interface could be grown. Other faces, endings or oxygen contents can give very different values."], "substrate": {"formula": "SrCN2", "space_group": "R-3m", "lattice_lengths_A": [3.952, 3.952, 15.122], "face": "(11-20)", "cells_in_the_ending": 1, "outer_planes_before_relaxing": "SrCN₂, SrCN₂ at 2.0 Å", "hse06_gap_eV": 4.41, "spin_orbit_coupling_included": true, "bare_ionisation_energy_eV": 4.83, "bare_electron_affinity_eV": 0.42}, "film": {"formula": "Cr2AlC", "space_group": "P6_3/mmc", "lattice_lengths_A": [2.824, 2.824, 12.603], "face": "(10-10)", "cells_in_the_ending": 1, "outer_planes_before_relaxing": "Al, Cr₂ at 0.8 Å, C₂ at 1.6 Å, Cr₂Al at 2.4 Å", "bare_work_function_eV": 4.43}, "fit": "2 cells of Cr₂AlC(10-10) on 2 of SrCN₂(11-20), with [1-210] along [1-10-1], in 69.0 Å² and 160 atoms; the film is strained by −0.9% and −2.2% in the plane and +1.6% along its normal", "values": {"electron_barrier_eV": 2.65, "hole_barrier_eV": 1.76, "work_of_separation_J_per_m2": 0.76, "shortest_distance_across_A": 2.04, "interface_dipole_eV": 1.36}, "standard_errors": {}, "definitions": {"electron_barrier_eV": "The substrate's conduction edge less the Fermi level.", "hole_barrier_eV": "The Fermi level less the substrate's valence edge.", "work_of_separation_J_per_m2": "The energy to part the interface into two relaxed slabs, with the film still strained.", "shortest_distance_across_A": "The shortest distance between an atom of the substrate and one of the film.", "interface_dipole_eV": "How far joining raises the film's levels against the substrate's, from where a common vacuum level puts them."}, "search": ["the learned potential PET-MAD, with D3's dispersion, relaxed 32 placings, and has a work of separation of 0.67 J/m² for this one", "SrCN₂ ends, before relaxing and in one cell of its face, in SrCN₂, SrCN₂ at 2.0 Å", "Cr₂AlC ends, before relaxing and in one cell of its face, in Al, Cr₂ at 0.8 Å, C₂ at 1.6 Å, Cr₂Al at 2.4 Å"], "other_endings": [], "bonding": "shortest distance across 2.04 Å (Al–N, the film's atom first); contacts within 1.17 times their covalent radii and 0.7 Å of both atoms' shortest: Al–N 2.9 per nm² at 2.04 Å, Cr–Sr 5.8 per nm² at 3.46–3.54 Å", "structure": {"cell_A": [[5.533, 0.0, 0.0], [-0.113, 12.472, 0.0], [0.0, 0.0, 46.08]], "symbols": "Sr C N N Sr C N N Sr C N N Sr C N N Sr C N N Sr C N N Sr C N N Sr C N N Sr C N N Sr C N N Sr C N N Sr C N N Sr C N N Sr C N N Sr C N N Sr C N N Sr C N N Sr C N N Sr C N N Sr C N N Al Cr Cr C C Cr Cr Al Cr Cr Al C C Cr Cr Al Cr Cr Al C C Cr Cr Al Cr Cr Al C C Cr Cr Al Cr Cr Al C C Cr Cr Al Al Cr Cr C C Cr Cr Al Cr Cr Al C C Cr Cr Al Cr Cr Al C C Cr Cr Al Cr Cr Al C C Cr Cr Al Cr Cr Al C C Cr Cr Al", "substrate_atoms": 80, "positions_from_the_learned_potential_A": [[4.15, 3.13, 6.83], [2.78, 0.01, 6.74], [3.8, 0.7, 6.75], [4.48, 5.56, 6.77], [0.01, 0.0, 8.55], [1.37, 3.12, 8.66], [2.48, 3.63, 8.64], [0.25, 2.61, 8.67], [4.12, 3.12, 10.65], [2.66, 12.47, 10.6], [3.89, 0.5, 10.6], [4.36, 5.73, 10.61], [5.53, 0.0, 12.61], [1.36, 3.12, 12.61], [2.48, 3.63, 12.61], [0.23, 2.61, 12.61], [4.12, 3.12, 14.58], [2.77, 0.0, 14.58], [3.89, 0.51, 14.58], [4.35, 5.73, 14.58], [5.53, 0.0, 16.56], [1.36, 3.12, 16.56], [2.48, 3.63, 16.56], [0.23, 2.61, 16.56], [4.12, 3.12, 18.53], [2.77, 0.0, 18.53], [3.89, 0.51, 18.53], [4.35, 5.73, 18.53], [5.42, 12.41, 20.53], [1.34, 3.12, 20.45], [2.44, 3.68, 20.45], [0.25, 2.56, 20.47], [4.1, 3.11, 22.29], [2.74, 0.05, 22.56], [3.87, 0.53, 22.5], [4.35, 5.69, 22.52], [5.31, 12.47, 24.47], [1.33, 3.1, 24.18], [2.5, 3.42, 24.27], [0.15, 2.77, 24.27], [1.32, 9.37, 6.83], [-0.04, 6.25, 6.74], [0.98, 6.94, 6.75], [1.66, 11.79, 6.77], [2.72, 6.24, 8.55], [4.08, 9.36, 8.66], [5.19, 9.87, 8.64], [2.96, 8.85, 8.67], [1.3, 9.35, 10.65], [-0.05, 6.24, 10.6], [1.07, 6.74, 10.6], [1.53, 11.97, 10.61], [2.71, 6.24, 12.61], [4.07, 9.35, 12.61], [5.19, 9.86, 12.61], [2.94, 8.85, 12.61], [1.3, 9.35, 14.58], [5.48, 6.24, 14.58], [1.07, 6.74, 14.58], [1.53, 11.96, 14.58], [2.71, 6.24, 16.56], [4.07, 9.35, 16.56], [5.19, 9.86, 16.56], [2.94, 8.85, 16.56], [1.3, 9.35, 18.53], [5.48, 6.24, 18.53], [1.07, 6.74, 18.53], [1.53, 11.96, 18.53], [2.71, 6.3, 20.53], [4.06, 9.35, 20.57], [5.2, 9.82, 20.56], [2.92, 8.88, 20.57], [1.29, 9.34, 22.68], [-0.05, 6.17, 22.57], [1.08, 6.64, 22.62], [1.5, 12.05, 22.63], [2.78, 6.21, 24.48], [4.04, 9.34, 24.39], [5.01, 10.08, 24.34], [3.06, 8.6, 24.39], [5.41, 9.34, 39.34], [1.24, 11.36, 38.41], [1.28, 7.32, 38.42], [5.43, 6.11, 37.96], [5.5, 0.09, 37.96], [1.34, 1.02, 36.99], [1.29, 5.18, 36.99], [1.26, 9.34, 36.96], [5.39, 11.43, 36.21], [5.43, 7.25, 36.22], [5.47, 3.1, 36.28], [1.29, 6.18, 35.38], [1.35, 0.03, 35.38], [2.72, 1.09, 34.54], [2.68, 5.12, 34.55], [2.64, 9.34, 34.57], [1.24, 11.39, 33.76], [1.28, 7.29, 33.76], [1.32, 3.1, 33.73], [5.44, 6.22, 32.95], [5.38, 12.46, 32.95], [1.34, 1.04, 32.11], [1.29, 5.17, 32.11], [1.26, 9.34, 32.12], [5.39, 11.35, 31.33], [5.43, 7.33, 31.33], [5.47, 3.1, 31.35], [1.29, 6.28, 30.49], [1.23, 12.39, 30.49], [2.72, 1.01, 29.7], [2.68, 5.2, 29.69], [2.64, 9.34, 29.5], [1.23, 11.48, 28.84], [1.3, 7.2, 28.84], [1.32, 3.1, 29.03], [5.44, 6.23, 27.91], [5.38, 12.46, 27.87], [1.35, 1.22, 27.49], [1.29, 4.98, 27.49], [5.44, 3.08, 26.28], [2.64, 9.34, 39.34], [4.01, 11.36, 38.41], [4.04, 7.32, 38.42], [2.67, 6.11, 37.96], [2.73, 0.09, 37.96], [4.11, 1.02, 36.99], [4.06, 5.18, 36.99], [4.03, 9.34, 36.96], [2.62, 11.43, 36.21], [2.67, 7.25, 36.22], [2.7, 3.1, 36.28], [4.05, 6.18, 35.38], [4.11, 0.03, 35.38], [5.49, 1.09, 34.54], [5.44, 5.12, 34.55], [5.41, 9.34, 34.57], [4.0, 11.39, 33.76], [4.05, 7.29, 33.76], [4.08, 3.1, 33.73], [2.67, 6.22, 32.95], [2.61, 12.46, 32.95], [4.11, 1.04, 32.11], [4.06, 5.17, 32.11], [4.03, 9.34, 32.12], [2.62, 11.35, 31.33], [2.67, 7.33, 31.33], [2.7, 3.1, 31.35], [4.06, 6.28, 30.49], [4.0, 12.4, 30.49], [5.49, 1.0, 29.69], [5.45, 5.19, 29.7], [5.41, 9.34, 29.5], [4.01, 11.48, 28.84], [4.05, 7.2, 28.84], [4.08, 3.1, 29.03], [2.68, 6.22, 27.87], [2.61, 12.45, 27.91], [4.09, 1.22, 27.48], [4.08, 4.98, 27.48], [2.73, 3.12, 26.28]], "relaxed_positions_A": [[4.15, 3.13, 6.83], [2.78, 0.01, 6.74], [3.8, 0.7, 6.75], [4.48, 5.56, 6.77], [0.01, 0.0, 8.55], [1.37, 3.12, 8.66], [2.48, 3.63, 8.64], [0.25, 2.61, 8.67], [4.12, 3.12, 10.65], [2.66, 12.47, 10.6], [3.89, 0.5, 10.6], [4.36, 5.73, 10.61], [5.53, 0.0, 12.61], [1.36, 3.12, 12.61], [2.48, 3.63, 12.61], [0.23, 2.61, 12.61], [4.12, 3.12, 14.58], [2.77, 0.0, 14.58], [3.89, 0.51, 14.58], [4.35, 5.73, 14.58], [5.53, 0.0, 16.56], [1.36, 3.12, 16.56], [2.48, 3.63, 16.56], [0.23, 2.61, 16.56], [4.12, 3.12, 18.53], [2.77, 0.0, 18.53], [3.89, 0.51, 18.53], [4.35, 5.73, 18.53], [5.41, 12.4, 20.53], [1.35, 3.12, 20.44], [2.44, 3.68, 20.43], [0.25, 2.55, 20.45], [4.1, 3.11, 22.3], [2.75, 0.05, 22.53], [3.88, 0.53, 22.48], [4.34, 5.68, 22.49], [5.33, 12.46, 24.48], [1.33, 3.11, 24.13], [2.49, 3.46, 24.25], [0.16, 2.75, 24.25], [1.32, 9.37, 6.83], [-0.04, 6.25, 6.74], [0.98, 6.94, 6.75], [1.66, 11.79, 6.77], [2.72, 6.24, 8.55], [4.08, 9.36, 8.66], [5.19, 9.87, 8.64], [2.96, 8.85, 8.67], [1.3, 9.35, 10.65], [-0.05, 6.24, 10.6], [1.07, 6.74, 10.6], [1.53, 11.97, 10.61], [2.71, 6.24, 12.61], [4.07, 9.35, 12.61], [5.19, 9.86, 12.61], [2.94, 8.85, 12.61], [1.3, 9.35, 14.58], [5.48, 6.24, 14.58], [1.07, 6.74, 14.58], [1.53, 11.96, 14.58], [2.71, 6.24, 16.56], [4.07, 9.35, 16.56], [5.19, 9.86, 16.56], [2.94, 8.85, 16.56], [1.3, 9.35, 18.53], [5.48, 6.24, 18.53], [1.07, 6.74, 18.53], [1.53, 11.96, 18.53], [2.71, 6.3, 20.53], [4.06, 9.35, 20.52], [5.2, 9.82, 20.51], [2.92, 8.89, 20.52], [1.29, 9.34, 22.61], [-0.06, 6.17, 22.53], [1.07, 6.65, 22.58], [1.5, 12.04, 22.59], [2.76, 6.22, 24.48], [4.05, 9.34, 24.26], [5.02, 10.09, 24.24], [3.07, 8.59, 24.25], [5.42, 9.34, 39.37], [1.25, 11.36, 38.45], [1.28, 7.32, 38.45], [5.44, 6.11, 37.99], [5.5, 0.09, 37.99], [1.35, 1.02, 37.02], [1.29, 5.18, 37.02], [1.27, 9.34, 36.99], [5.39, 11.43, 36.25], [5.44, 7.25, 36.25], [5.47, 3.1, 36.31], [1.29, 6.18, 35.41], [1.35, 0.03, 35.42], [2.73, 1.09, 34.57], [2.68, 5.12, 34.58], [2.65, 9.34, 34.6], [1.24, 11.39, 33.79], [1.29, 7.29, 33.79], [1.32, 3.1, 33.76], [5.44, 6.22, 32.98], [5.39, 12.46, 32.98], [1.35, 1.03, 32.14], [1.3, 5.17, 32.14], [1.26, 9.34, 32.13], [5.39, 11.36, 31.35], [5.44, 7.32, 31.35], [5.47, 3.1, 31.34], [1.29, 6.27, 30.51], [1.24, 12.41, 30.51], [2.73, 1.04, 29.74], [2.68, 5.16, 29.75], [2.65, 9.34, 29.49], [1.23, 11.48, 28.85], [1.3, 7.2, 28.85], [1.32, 3.1, 28.96], [5.45, 6.25, 27.9], [5.38, 12.45, 27.89], [1.36, 1.18, 27.46], [1.28, 5.02, 27.46], [5.44, 3.09, 26.24], [2.65, 9.34, 39.37], [4.01, 11.36, 38.45], [4.05, 7.32, 38.45], [2.67, 6.11, 37.99], [2.74, 0.09, 37.99], [4.12, 1.02, 37.02], [4.06, 5.18, 37.02], [4.03, 9.34, 36.99], [2.63, 11.43, 36.25], [2.67, 7.25, 36.25], [2.7, 3.1, 36.31], [4.06, 6.18, 35.41], [4.12, 0.03, 35.42], [5.5, 1.09, 34.57], [5.45, 5.12, 34.58], [5.42, 9.34, 34.6], [4.01, 11.39, 33.79], [4.06, 7.29, 33.79], [4.09, 3.1, 33.76], [2.68, 6.22, 32.98], [2.62, 12.46, 32.98], [4.11, 1.03, 32.14], [4.06, 5.17, 32.14], [4.03, 9.34, 32.13], [2.62, 11.36, 31.35], [2.67, 7.32, 31.35], [2.71, 3.1, 31.34], [4.06, 6.27, 30.51], [4.0, 12.41, 30.51], [5.49, 1.04, 29.75], [5.45, 5.16, 29.74], [5.41, 9.34, 29.49], [4.01, 11.48, 28.84], [4.06, 7.2, 28.85], [4.09, 3.1, 28.95], [2.68, 6.22, 27.89], [2.62, 12.43, 27.9], [4.09, 1.17, 27.45], [4.09, 5.03, 27.45], [2.74, 3.12, 26.24]], "largest_force_eV_per_A": 0.049}, "run_times": ["structure search with the learned potential PET-MAD and D3 (160 atoms): 470 s on 16 vCPUs (AMD EPYC).", "r²SCAN+rVV10 potentials and edges of a bulk crystal in our DFT code (4 atoms): 8 s on 16 vCPUs (AMD EPYC).", "HSE06 band edges of a bulk crystal in our DFT code (4 atoms): 6 s on 16 vCPUs (AMD EPYC).", "r²SCAN+rVV10 relaxation of a slab in our DFT code, 3 runs (80 to 160 atoms): 79 to 379 s each on 16 vCPUs (AMD EPYC).", "r²SCAN+rVV10 single point of a slab in our DFT code, 3 runs (80 to 160 atoms): 46 to 301 s each on 16 vCPUs (AMD EPYC)."]}